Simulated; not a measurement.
{"reaction": "Cu(hfac) + HI → CuH(hfac)I", "what": "Oxidative addition in the gas: the metal inserts into the I–H bond of HI.", "abbreviations": {"hfac": "hexafluoroacetylacetonate, C5HO2F6"}, "about": "One reaction of two uncharged molecules in the gas. The first is a precursor for atomic layer or chemical vapour deposition, a fragment of one or the product of its earlier exchanges, and the other a co-reactant, etchant, by-product or radical that it may meet. Such reactions run where doses overlap, and are only analogues of those on a surface. The reaction was listed by rule, so the same pair may react faster in another way, and its molecules may never have been made. Each is taken as a monomer, though some, such as BH3 and many of Al's, dimerise. Formulas show which atoms are joined, and no multiple bonds.", "method": {"program": "PySCF 2.15.1, in Gaussian basis sets with density fitting. Elements beyond Kr have scalar-relativistic core potentials, and lighter ones no relativity.", "search": "The learned potential OrbMol-v2 searched each molecule's shapes, conformers and spins. It sought the path from random guesses with the bonds half made, and by drawing the free molecules together, and followed each saddle down on both sides. Isomers of one complex are taken to interconvert freely.", "structures": "The lowest few forms of each molecule and the lowest path's saddles were relaxed in ωB97X-D3(BJ), in def2-TZVP with def2-SVP on C and H. So were that path's intermediates, and the reactants' complex and the deepest one where the potential binds them by over 34 kJ/mol, in one whole spin. That functional also gave the harmonic vibrations (by finite differences), the dipoles, the Mayer bond orders and the Hirshfeld charges, whose free atoms are spherical, spin-restricted Hartree–Fock ones.", "energies": "Single points on those structures in def2-TZVPD, with no counterpoise correction. ωB97M-V is the main method, and each molecule has the spin that is lowest in it. Open shells are unrestricted, and so is a singlet saddle, pair's complex or molecule with a partly filled d shell, where ωB97X-D3(BJ) finds that lower. Those states were tested for stability only in that functional, from which the others start. The d⁰ molecules of Cr, Ru and Os were tested too, unless a doubt says otherwise, but are taken as open shells only where all four functionals prefer that by 8 kJ/mol or more, since exact exchange favours it. Other singlet molecules are restricted and untested. r²SCAN has no exact exchange, and usually puts barriers too low. Spin–orbit coupling is left out, but for the levels of free O, OH and halogen atoms, which are from separate first-order PBE0 runs in our DFT code.", "thermal_terms": "Ideal gases at 1 bar, of rigid rotors with unscaled harmonic vibrations, each in one conformer. The entropy of modes under about 100 cm⁻¹ is damped by Grimme's formula. All the methods share these terms."}, "known_errors": ["Against measurements on small molecules, ωB97M-V missed three of our five marks. Its reaction enthalpies are off by 7 kJ/mol on average (8%) in 27 cases with no transition metal, which passed, and by 20 (24%) in 14 with one, which missed. Its 16 rates of abstraction are off threefold on average, which passed. Its 12 other rates are off twentyfold, and their changes between like cases by 106%, which missed. The worst are its only two of transition metals: Ti(NMe2)4 with NH3 is ten million times too slow, for no known reason, and Fe(CO)4 with H2, which changes spin, 20,000 times too fast. Its 20 activation energies are off by 7 kJ/mol (42%), which missed. In that order CCSD(T), which lacks that Ti case, is off by 6%, 16%, elevenfold, eightfold and 21%. Four more cases have no calculated rate. Nearly all the rates are of silanes and germanes, and none is of Mo, W, Ru, Rh or Ir, nor of an exchange between centres, a silylation, an addition to an oxo or a transfer of O.", "In 47 random cases with a rate, most of them small, a separate search from other random starts gave one over ten times higher in 1 (2%), by 300,000 times, and over ten times lower in 2.", "DFT refines only the potential's lowest saddle for a stage, unless that fails. "], "caution": "Some of these results are doubtful; see the notes after them.", "molecules": {"Cu(hfac)": {"spin": "singlet", "charges_e": ["Cu +0.47"], "dipole_D": 3.05, "symmetry_number": 2}, "HI": {"spin": "singlet", "reacting_bonds": ["I–H 1.61 Å, order 0.99"], "charges_e": ["I -0.06"], "dipole_D": 0.51, "symmetry_number": 1}, "CuH(hfac)I": {"spin": "triplet", "reacting_bonds": ["Cu–I 2.52 Å, order 0.82", "Cu–H 1.62 Å, order 0.68"], "charges_e": ["Cu +0.48"], "dipole_D": 2.13, "symmetry_number": 1}}, "the_parted_bond_in_the_product": "I–H 2.61 Å, order 0.11", "reaction_enthalpy_at_298_K_kJ_mol": {"ωB97M-V": 129.0, "PW6B95-D3(BJ)": 110.9, "PBE0-D3(BJ)": 100.7, "r²SCAN-D4": 55.4, "range": "73.6 kJ/mol, 74% of their mean size", "signs": "agree"}, "of_which_zero_point_kJ_mol": 0.6, "reaction_entropy_at_298_K_J_mol_K": -114.1, "ωB97M-V_reaction_free_energy_at_1_bar_kJ_mol": {"100 °C": 172.4, "200 °C": 184.9, "300 °C": 197.4, "400 °C": 209.9}, "paths": [{"whole_spin": "singlet", "tries": 288, "path": "None was found, which doesn't show that the reaction is slow.", "lowest_complexes_found": [{"what": "the reactants' complex", "enthalpy_over_the_free_reactants_at_298_K_kJ_mol": {"ωB97M-V": -75.6, "PW6B95-D3(BJ)": -79.1, "PBE0-D3(BJ)": -83.4, "r²SCAN-D4": -97.9, "range": "22.3 kJ/mol, 27% of their mean size", "signs": "agree"}, "entropy_at_298_K_J_mol_K": -127.0, "parting": ["I–H 1.61 Å, order 0.95"], "forming": ["Cu–I 2.46 Å, order 0.64", "Cu–H 3.12 Å, order 0.00"], "charge_on_the_first_reactants_atoms_e": -0.2}]}, {"whole_spin": "triplet", "tries": 176, "path": "The lowest found, which DFT didn't confirm whole, so it has no rate. A lower one may exist.", "stages": [{"no_saddle_in_DFT": "The potential has one between the reactants' complex and the product. DFT converged no saddle from it.", "electronic_energy_of_the_potentials_saddle_over_the_free_reactants_kJ_mol": {"ωB97M-V": 239.4, "PW6B95-D3(BJ)": 196.8, "PBE0-D3(BJ)": 179.1, "r²SCAN-D4": 111.5, "range": "127.9 kJ/mol, 70% of their mean size", "signs": "agree"}}]}], "doubts": ["Some of these results are doubtful; see the notes after them."], "notes_on_the_results": {"caution": ["No singlet minimum was found for CuH(hfac)I. In ωB97X-D3(BJ) every such start rearranged, the best to a form at least 204 kJ/mol lower, in which a new H–I bond has formed. So the values below are for a high-lying triplet, and not for what the pair would really form."], "doubts": ["In ωB97X-D3(BJ) CuH(hfac)I has a singlet form at least 204 kJ/mol lower, in which a new H–I bond has formed, so it may not last."]}, "run_times": ["search over shapes, conformers and spins, with the learned potential OrbMol-v2, 3 runs (2 to 17 atoms): 7 to 63 s each on 4 vCPUs (AMD EPYC, Intel Xeon).", "ωB97X-D3(BJ) relaxations and vibrations, and single points in four functionals, in PySCF, 2 runs (15 to 17 atoms): 1,725 to 8,221 s each on 16 vCPUs (AMD EPYC).", "ωB97X-D3(BJ) relaxations and vibrations, and single points in four functionals, in PySCF (2 atoms): 11 s on 4 vCPUs (AMD EPYC).", "search for a reaction's path, with the learned potential OrbMol-v2, 4 runs (17 atoms): 398 to 961 s each on 16 vCPUs (AMD EPYC, Intel Xeon).", "ωB97X-D3(BJ) relaxation of a complex, its vibrations, and single points in four functionals, in PySCF (17 atoms): 3,781 s on 16 vCPUs (Intel Xeon).", "ωB97X-D3(BJ) saddle search and vibrations, and single points in four functionals, in PySCF (17 atoms): 35,254 s on 16 vCPUs (Intel Xeon)."]}